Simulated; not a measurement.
{"reaction": "Ti(OH)3Cl + H2O → Ti(OH)4 + HCl", "what": "Protolysis in the gas: the OH of H2O takes the place of Cl on Ti, and that leaves with its H.", "about": "One reaction of two uncharged molecules in the gas. The first is a precursor for atomic layer or chemical vapour deposition, a fragment of one or the product of its earlier exchanges, and the other a co-reactant, etchant, by-product or radical that it may meet. Such reactions run where doses overlap, and are only analogues of those on a surface. The reaction was listed by rule, so the same pair may react faster in another way, and its molecules may never have been made. Each is taken as a monomer, though some, such as BH3 and many of Al's, dimerise. Formulas show which atoms are joined, and no multiple bonds.", "method": {"program": "PySCF 2.15.1, in Gaussian basis sets with density fitting. Elements beyond Kr have scalar-relativistic core potentials, and lighter ones no relativity.", "search": "The learned potential OrbMol-v2 searched each molecule's shapes, conformers and spins. It sought the path from random guesses with the bonds half made, and by drawing the free molecules together, and followed each saddle down on both sides. Isomers of one complex are taken to interconvert freely.", "structures": "The lowest few forms of each molecule and the lowest path's saddles were relaxed in ωB97X-D3(BJ), in def2-TZVP with def2-SVP on C and H. So were that path's intermediates, and the reactants' complex and the deepest one where the potential binds them by over 34 kJ/mol, in one whole spin. That functional also gave the harmonic vibrations (by finite differences), the dipoles, the Mayer bond orders and the Hirshfeld charges, whose free atoms are spherical, spin-restricted Hartree–Fock ones.", "energies": "Single points on those structures in def2-TZVPD, with no counterpoise correction. ωB97M-V is the main method, and each molecule has the spin that is lowest in it. Open shells are unrestricted, and so is a singlet saddle, pair's complex or molecule with a partly filled d shell, where ωB97X-D3(BJ) finds that lower. Those states were tested for stability only in that functional, from which the others start. The d⁰ molecules of Cr, Ru and Os were tested too, unless a doubt says otherwise, but are taken as open shells only where all four functionals prefer that by 8 kJ/mol or more, since exact exchange favours it. Other singlet molecules are restricted and untested. r²SCAN has no exact exchange, and usually puts barriers too low. Spin–orbit coupling is left out, but for the levels of free O, OH and halogen atoms, which are from separate first-order PBE0 runs in our DFT code.", "CCSD(T)": "On restricted Hartree–Fock orbitals with a frozen core, in def2-TZVPP, plus MP2's change on going to def2-QZVPP. It isn't extrapolated to a complete basis. Transition metals' outer s and p shells, and the d shells of Ga to Br and In to I, are correlated in these valence bases with no counterpoise correction, which overbinds their saddles and complexes (by up to 26 kJ/mol, or 39%, in a few tests in MP2).", "thermal_terms": "Ideal gases at 1 bar, of rigid rotors with unscaled harmonic vibrations, each in one conformer. The entropy of modes under about 100 cm⁻¹ is damped by Grimme's formula. All the methods share these terms.", "rates": "Transition-state theory from the free reactants over each saddle, with Eckart's tunnelling. That is in series with their meeting, as hard spheres 5 Å across, and with the products' parting, by detailed balance with such a meeting (or for a single product, with its falling apart at kT/h). They're forward rates, in the limit of high pressure, with any complex in a steady state. An error of 10 kJ/mol changes one eightfold at 300 °C. The shared entropies' error can be tenfold too, and isn't in the spread."}, "known_errors": ["Against measurements on small molecules, ωB97M-V missed three of our five marks. Its reaction enthalpies are off by 7 kJ/mol on average (8%) in 27 cases with no transition metal, which passed, and by 20 (24%) in 14 with one, which missed. Its 16 rates of abstraction are off threefold on average, which passed. Its 12 other rates are off twentyfold, and their changes between like cases by 106%, which missed. The worst are its only two of transition metals: Ti(NMe2)4 with NH3 is ten million times too slow, for no known reason, and Fe(CO)4 with H2, which changes spin, 20,000 times too fast. Its 20 activation energies are off by 7 kJ/mol (42%), which missed. In that order CCSD(T), which lacks that Ti case, is off by 6%, 16%, elevenfold, eightfold and 21%. Four more cases have no calculated rate. Nearly all the rates are of silanes and germanes, and none is of Mo, W, Ru, Rh or Ir, nor of an exchange between centres, a silylation, an addition to an oxo or a transfer of O.", "In 47 random cases with a rate, most of them small, a separate search from other random starts gave one over ten times higher in 1 (2%), by 300,000 times, and over ten times lower in 2.", "DFT refines only the potential's lowest saddle for a stage, unless that fails. "], "molecules": {"Ti(OH)3Cl": {"spin": "singlet", "reacting_bonds": ["Ti–Cl 2.22 Å, order 1.00"], "dipole_D": 3.62, "symmetry_number": 3}, "H2O": {"spin": "singlet", "reacting_bonds": ["H–O 0.96 Å, order 1.00"], "dipole_D": 2.05, "symmetry_number": 2}, "Ti(OH)4": {"spin": "singlet", "reacting_bonds": ["Ti–O 1.80 Å, order 1.05"], "dipole_D": 0.01, "symmetry_number": 2}, "HCl": {"spin": "singlet", "reacting_bonds": ["H–Cl 1.28 Å, order 0.99"], "dipole_D": 1.26, "symmetry_number": 1}}, "reaction_enthalpy_at_298_K_kJ_mol": {"ωB97M-V": 29.6, "PW6B95-D3(BJ)": 33.9, "PBE0-D3(BJ)": 35.2, "r²SCAN-D4": 33.3, "CCSD(T)": 32.1, "range": "5.6 kJ/mol, 17% of their mean size", "signs": "agree"}, "of_which_zero_point_kJ_mol": -7.9, "reaction_entropy_at_298_K_J_mol_K": -5.4, "ωB97M-V_reaction_free_energy_at_1_bar_kJ_mol": {"100 °C": 31.5, "200 °C": 31.8, "300 °C": 31.9, "400 °C": 31.8}, "paths": [{"whole_spin": "singlet", "tries": 300, "path": "The lowest found. A lower one may exist.", "stages": [{"saddle_between": "the reactants' complex and the products' complex, by descents in DFT", "imaginary_mode_cm-1": "563i", "enthalpy_over_the_free_reactants_at_298_K_kJ_mol": {"ωB97M-V": 18.6, "PW6B95-D3(BJ)": 22.4, "PBE0-D3(BJ)": 13.5, "r²SCAN-D4": 5.8, "CCSD(T)": 23.2, "range": "17.4 kJ/mol, 104% of their mean size", "signs": "agree"}, "of_which_zero_point_kJ_mol": -2.7, "entropy_at_298_K_J_mol_K": -153.6, "parting": ["Ti–Cl 3.09 Å, order 0.25", "H–O 1.24 Å, order 0.39"], "forming": ["Ti–O 1.94 Å, order 0.67", "H–Cl 1.52 Å, order 0.56"], "charge_on_the_first_reactants_atoms_e": -0.05, "structure_Å": "Ti 0.00 0.00 0.00; Cl -1.91 1.41 1.98; O 0.97 -1.15 -0.96; H 0.90 -1.41 -1.88; O -0.95 1.02 -1.10; H -1.51 1.75 -0.80; O 1.13 0.84 1.09; H 0.78 1.52 1.69; O -1.23 -1.05 1.07; H -1.69 -0.06 1.66; H -1.00 -1.80 1.63"}], "lowest_complexes_found": [{"what": "the reactants' complex", "enthalpy_over_the_free_reactants_at_298_K_kJ_mol": {"ωB97M-V": -37.1, "PW6B95-D3(BJ)": -34.4, "PBE0-D3(BJ)": -33.7, "r²SCAN-D4": -39.6, "range": "5.9 kJ/mol, 16% of their mean size", "signs": "agree"}, "entropy_at_298_K_J_mol_K": -142.5, "parting": ["Ti–Cl 2.27 Å, order 0.92", "H–O 0.97 Å, order 0.96"], "forming": ["Ti–O 2.40 Å, order 0.29", "H–Cl 2.59 Å, order 0.03"], "charge_on_the_first_reactants_atoms_e": -0.15}]}], "rates": {"°C": [100, 200, 300, 400], "log10_rate_constant_cm3_per_molecule_and_s": {"ωB97M-V": [-17.1, -16.4, -15.9, -15.5], "PW6B95-D3(BJ)": [-17.6, -16.8, -16.2, -15.8], "PBE0-D3(BJ)": [-16.4, -15.8, -15.4, -15.1], "r²SCAN-D4": [-15.3, -15.0, -14.7, -14.5], "CCSD(T)": [-17.7, -16.9, -16.3, -15.9], "range": [2.4, 1.9, 1.6, 1.4]}, "ωB97M-V_log10_chance_per_collision": [-7.8, -7.2, -6.7, -6.4], "ωB97M-V_limited_at_300_°C_by": "a saddle", "ωB97M-V_tunnelling_factor_at_the_highest_saddle": [1.0, 1.0, 1.0, 1.0]}, "run_times": ["search over shapes, conformers and spins, with the learned potential OrbMol-v2, 4 runs (2 to 9 atoms): 10 to 35 s each on 4 vCPUs (AMD EPYC, Intel Xeon).", "ωB97X-D3(BJ) relaxations and vibrations, and single points in four functionals, in PySCF, 2 runs (8 to 9 atoms): 307 to 433 s each on 8 vCPUs (AMD EPYC).", "ωB97X-D3(BJ) relaxations and vibrations, and single points in four functionals, in PySCF, 2 runs (2 to 3 atoms): 8 to 18 s each on 4 vCPUs (AMD EPYC).", "search for a reaction's path, with the learned potential OrbMol-v2, 2 runs (11 atoms): 356 to 499 s each on 16 vCPUs (AMD EPYC).", "ωB97X-D3(BJ) saddle search and vibrations, and single points in four functionals, in PySCF (11 atoms): 1,187 s on 8 vCPUs (AMD EPYC).", "ωB97X-D3(BJ) relaxation of a complex, its vibrations, and single points in four functionals, in PySCF (11 atoms): 505 s on 8 vCPUs (AMD EPYC).", "CCSD(T) in a triple-zeta basis, and MP2 in that and a quadruple-zeta one, in PySCF (11 atoms): 1,135 s on 16 vCPUs (AMD EPYC).", "CCSD(T) in a triple-zeta basis, and MP2 in that and a quadruple-zeta one, in PySCF, 2 runs (8 to 9 atoms): 630 to 1,013 s each on 8 vCPUs (AMD EPYC, Intel Xeon).", "CCSD(T) in a triple-zeta basis, and MP2 in that and a quadruple-zeta one, in PySCF, 2 runs (2 to 3 atoms): 4 to 5 s each on 4 vCPUs (AMD EPYC)."]}